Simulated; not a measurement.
{"material": "Fm-3m VN(100) on Fm-3m ZrO₂(110)", "family": "metals on semiconductors and insulators", "design": {"substrate": "ZrO2 Fm-3m", "film": "VN", "fit": 1}, "method": "One abrupt interface between two stoichiometric slabs in vacuum, at 0 K, with the film strained to the substrate. Indices are on the axes of each space group's standard setting. Each crystal was relaxed beforehand in r²SCAN+rVV10 in VASP. The learned potential PET-MAD ranked its faces and endings, and with D3 chose the arrangement, and but for magnetic metals and some other magnets set the film's thinning and inner displacements and each slab's far face, which DFT holds as they are. r²SCAN+rVV10 in our DFT code (PAW, 480 eV, dipole correction) relaxed up to 6 Å on each side of the interface, and the same atoms of each slab alone, for up to three pairs of endings. The values are those of the pair with the highest work of separation less the cost of its two cuts, which is the potential's less what the bare slabs gain in DFT. Band edges are those of the unstrained bulk crystals in HSE06, plus any spin–orbit shift from r²SCAN in VASP, lined up by the atoms' potentials in each slab's middle, and followed to the interface along any field there.", "check_against_measurements": {"summary": "The barriers were compared with published measurements on 249 pairs, whatever face was measured and with a pair's two barriers related by its measured gap, and were 0.45 eV off for electrons and 0.53 for holes (root mean square), with the largest misses on wide gaps. Their differences between two substrates under one metal beat predicting none, though for electrons only narrowly without the gaps of over 5 eV, but those between two metals on one substrate didn't: they were 0.44 eV off against 0.38, though 70% of those measured at 0.2 eV or more had the right sign. The works were compared with those of 62 pairs, mostly from liquid drops on ceramics or glass and then raised by 28% (the median by which the solid metals' calculated surface energies exceed their liquids' measured surface tensions), and were 0.76 J/m² too high on average, most of all on nitrides, SiC and diamond, and their differences were worse than predicting none (1.04 against 0.54 J/m²). The dipole is unchecked. Where two metals' barriers were calculated to differ by 0.65 eV or more, the measured difference was typically a third of that, so a ranking of metals is the calculation's, and may not hold in real contacts. The 25 electron barriers that were calculated at 0.6 eV or less, with 1.5 eV or more for holes, were 0.5 eV too low on average. About a fifth of the library was added after this comparison: most of its magnets, ordered alloys and semimetals, every crystal of over 24 atoms, and those with Pr, Nd or a noble gas. Eleven electron barriers with those metals, seven of them Cr's, were then 0.77 eV off, or 0.43 without Cr on BN, which was 2.2 eV too low. Three more were stopped unfinished.", "properties": {"electron barrier": {"bar": "missed, with an error in a change of substrate of 0.63 eV, against a bar of 0.40 and 1.31 for predicting no change", "least_change_taken_as_resolved": "0.65 eV"}, "hole barrier": {"bar": "missed, with an error in a change of substrate of 0.80 eV, against a bar of 0.40 and 1.71 for predicting no change", "least_change_taken_as_resolved": "0.8 eV"}}, "failed": {"a barrier's change between two metals on one substrate": "an error of 0.44 eV, against a bar of 0.40 and 0.38 for predicting no change", "work of separation": "an error in a change of 1.04 J/m², against a bar of 0.45 and 0.54 for predicting no change"}}, "known_limit": "Against measurements of liquid metals on crystals with a gap, this method's works of separation did worse than predicting no change. They are those of ideal, clean faces, and can be many times the measured ones, above all on diamond, SiC and nitrides. Our DFT code often warns that a k-mesh, which is shifted off Γ, lacks the crystal's symmetry. For 107 bulk crystals with that warning, the HSE06 gaps were within 0.1 eV of VASP's. Its effect on the slabs is untested.", "warnings": ["VN is taken to have no magnetic order, and so has no spin here, whether or not r²SCAN would give it a moment.", "Nothing tests how far the two crystals would react in time, or whether this interface could be grown. Other faces, endings or oxygen contents can give very different values."], "caution": "Some of these results are doubtful; see the notes after them.", "substrate": {"formula": "ZrO2", "space_group": "Fm-3m", "lattice_lengths_A": [5.081, 5.081, 5.081], "face": "(110)", "cells_in_the_ending": 1, "outer_planes_before_relaxing": "ZrO₂, ZrO₂ at 1.8 Å", "on_the_relaxed_bare_face": "each element's outermost atom lies at a depth of 0.0 Å for O and 0.3 Å for Zr", "hse06_gap_eV": 5.0, "r2scan_rvv10_gap_without_spin_orbit_coupling_eV": 3.89, "spin_orbit_coupling_included": true, "bare_ionisation_energy_eV": 6.54, "bare_electron_affinity_eV": 1.54}, "film": {"formula": "VN", "space_group": "Fm-3m", "lattice_lengths_A": [4.099, 4.099, 4.099], "face": "(100)", "cells_in_the_ending": 1, "outer_planes_before_relaxing": "VN, VN at 2.0 Å", "on_the_relaxed_bare_face": "each element's outermost atom lies at a depth of 0.0 Å for N and 0.3 Å for V", "note": "The lattice lengths are the unstrained crystal's, and the bare levels the strained film's.", "bare_work_function_eV": 3.75}, "fit": "9 cells of VN(100) on 4 of ZrO₂(110), with [01-2] along [1-1-1], in 73.0 Å² and 240 atoms; the film is strained by +1.2% and −4.6% in the plane and +1.1% along its normal", "values": {"electron_barrier_eV": 1.22, "hole_barrier_eV": 3.78, "work_of_separation_J_per_m2": 1.36, "shortest_distance_across_A": 1.86, "interface_dipole_eV": 0.98}, "standard_errors": {}, "definitions": {"electron_barrier_eV": "The substrate's conduction edge less the Fermi level.", "hole_barrier_eV": "The Fermi level less the substrate's valence edge.", "work_of_separation_J_per_m2": "The energy to part the interface into two relaxed slabs, with the film still strained.", "shortest_distance_across_A": "The shortest distance between an atom of the substrate and one of the film.", "interface_dipole_eV": "How far joining raises the film's levels against the substrate's, from where a common vacuum level puts them."}, "search": ["the learned potential PET-MAD, with D3's dispersion, relaxed 32 placings, and has a work of separation of 1.61 J/m² for this one", "ZrO₂ ends, before relaxing and in one cell of its face, in ZrO₂, ZrO₂ at 1.8 Å", "VN ends, before relaxing and in one cell of its face, in VN, VN at 2.0 Å"], "other_endings": [], "bonding": "shortest distance across 1.86 Å (V–O, the film's atom first); contacts within 1.17 times their covalent radii and 0.7 Å of both atoms' shortest: V–O 6.8 per nm² at 1.86–2.43 Å, N–Zr 6.8 per nm² at 2.24–2.79 Å, V–Zr 1.4 per nm² at 2.95 Å", "structure": {"cell_A": [[7.185, 5.081, 0.0], [-7.185, 5.081, 0.0], [0.0, 0.0, 44.8]], "symbols": "Zr O O Zr O O Zr O O Zr O O Zr O O Zr O O Zr O O Zr O O Zr O O Zr O O Zr O O Zr O O Zr O O Zr O O Zr O O Zr O O Zr O O Zr O O Zr O O Zr O O Zr O O Zr O O Zr O O Zr O O Zr O O Zr O O Zr O O Zr O O Zr O O Zr O O Zr O O Zr O O Zr O O Zr O O Zr O O Zr O O Zr O O Zr O O Zr O O Zr O O Zr O O Zr O O Zr O O Zr O O V N V N V N V N V N V N V N V N V N V N V N V N V N V N V N V N V N V N V N V N V N V N V N V N V N V N V N V N V N V N V N V N V N V N V N V N V N V N V N V N V N V N V N V N V N V N V N V N V N V N V N V N V N V N", "substrate_atoms": 132, "positions_from_the_learned_potential_A": [[-3.59, 5.08, 7.29], [-1.8, 6.31, 7.02], [5.39, 3.86, 7.02], [-1.79, 7.62, 8.68], [3.59, 3.8, 8.86], [-3.59, 6.35, 8.86], [-3.59, 5.08, 10.73], [-1.8, 6.35, 10.65], [5.39, 3.82, 10.65], [-1.8, 7.62, 12.44], [3.59, 3.81, 12.44], [-3.59, 6.35, 12.44], [-3.59, 5.08, 14.24], [-1.8, 6.35, 14.24], [-1.8, 8.89, 14.24], [-1.8, 7.62, 16.03], [3.59, 3.81, 16.03], [-3.59, 6.35, 16.03], [-3.59, 5.08, 17.83], [-1.8, 6.35, 17.83], [5.39, 3.81, 17.83], [-1.8, 7.62, 19.63], [3.59, 3.81, 19.63], [-3.59, 6.35, 19.63], [-3.55, 5.09, 21.37], [-1.74, 6.25, 21.47], [5.22, 3.7, 21.5], [-1.85, 7.69, 23.22], [3.39, 3.96, 23.44], [-3.48, 6.46, 23.33], [-3.73, 4.86, 24.93], [-1.78, 5.34, 25.35], [-1.81, 8.83, 25.0], [0.0, 10.16, 7.29], [-5.39, 6.31, 7.02], [1.8, 3.86, 7.02], [1.8, 2.54, 8.68], [0.0, 3.8, 8.86], [0.0, 1.27, 8.86], [7.18, 5.08, 10.73], [1.8, 1.27, 10.65], [1.8, 3.82, 10.65], [1.8, 2.54, 12.44], [0.0, 3.81, 12.44], [0.0, 1.27, 12.44], [0.0, 0.0, 14.24], [1.8, 1.27, 14.24], [1.8, 3.81, 14.24], [1.8, 2.54, 16.03], [0.0, 3.81, 16.03], [0.0, 1.27, 16.03], [0.0, 0.0, 17.83], [1.8, 1.27, 17.83], [1.8, 3.81, 17.83], [1.8, 2.54, 19.63], [0.0, 3.81, 19.63], [0.0, 1.27, 19.63], [-7.1, 5.12, 21.35], [-5.32, 6.23, 21.45], [1.78, 3.69, 21.46], [1.8, 2.54, 23.44], [-0.12, 3.95, 23.25], [0.03, 1.35, 23.1], [0.07, 10.06, 24.77], [-5.36, 6.1, 24.85], [1.09, 3.35, 25.31], [0.0, 5.08, 7.29], [1.8, 6.31, 7.02], [-5.39, 3.86, 7.02], [1.8, 7.62, 8.68], [0.0, 8.88, 8.86], [0.0, 6.35, 8.86], [-0.0, 5.08, 10.73], [1.8, 6.35, 10.65], [-5.39, 3.82, 10.65], [1.8, 7.62, 12.44], [-0.0, 8.89, 12.44], [0.0, 6.35, 12.44], [0.0, 5.08, 14.24], [1.8, 6.35, 14.24], [1.8, 8.89, 14.24], [1.8, 7.62, 16.03], [0.0, 8.89, 16.03], [0.0, 6.35, 16.03], [0.0, 5.08, 17.83], [1.8, 6.35, 17.83], [-5.39, 3.81, 17.83], [1.8, 7.62, 19.63], [0.0, 8.89, 19.63], [0.0, 6.35, 19.63], [0.0, 5.02, 21.35], [1.74, 6.24, 21.5], [1.83, 8.78, 21.44], [1.82, 7.64, 23.2], [-0.04, 8.98, 23.06], [-0.0, 6.56, 23.49], [0.19, 5.11, 24.99], [2.04, 5.97, 25.28], [1.62, 8.7, 24.93], [3.59, 5.08, 7.29], [5.39, 6.31, 7.02], [-1.8, 3.86, 7.02], [-1.79, 2.54, 8.68], [-3.59, 3.8, 8.86], [3.59, 6.35, 8.86], [3.59, 5.08, 10.73], [-1.8, 1.27, 10.65], [-1.8, 3.82, 10.65], [-1.8, 2.54, 12.44], [-3.59, 3.81, 12.44], [3.59, 6.35, 12.44], [3.59, 5.08, 14.24], [-1.8, 1.27, 14.24], [-1.8, 3.81, 14.24], [-1.8, 2.54, 16.03], [-3.59, 3.81, 16.03], [3.59, 6.35, 16.03], [3.59, 5.08, 17.83], [5.39, 6.35, 17.83], [-1.8, 3.81, 17.83], [-1.8, 2.54, 19.63], [-3.59, 3.81, 19.63], [3.59, 6.35, 19.63], [3.52, 5.03, 21.4], [5.39, 6.25, 21.43], [-1.77, 3.7, 21.39], [-1.74, 2.49, 23.1], [-3.51, 3.88, 23.14], [3.66, 6.44, 23.22], [3.96, 5.37, 25.01], [-1.39, 1.29, 25.11], [-3.16, 2.9, 25.44], [-1.08, 3.04, 37.52], [-0.67, 1.06, 37.78], [0.93, 3.31, 35.71], [-1.06, 3.03, 35.58], [-1.07, 3.04, 33.53], [0.93, 3.32, 33.53], [0.69, 3.43, 31.59], [-1.25, 3.17, 31.44], [-1.3, 3.12, 29.28], [0.74, 3.44, 29.41], [1.0, 3.32, 27.32], [-1.15, 3.22, 27.28], [4.51, 5.86, 37.52], [4.92, 3.89, 37.78], [-0.67, 1.06, 35.71], [4.52, 5.85, 35.58], [4.52, 5.86, 33.53], [-0.67, 1.06, 33.53], [-0.83, 1.22, 31.59], [4.41, 5.98, 31.43], [4.45, 6.05, 29.25], [-0.78, 1.17, 29.41], [-1.0, 1.35, 27.39], [4.29, 5.94, 27.26], [2.92, 3.61, 37.52], [-3.87, 6.71, 37.78], [4.92, 3.88, 35.71], [2.93, 3.6, 35.58], [2.92, 3.6, 33.53], [4.92, 3.88, 33.53], [4.71, 4.06, 31.6], [2.76, 3.7, 31.45], [2.72, 3.67, 29.3], [4.74, 4.03, 29.44], [4.89, 3.86, 27.47], [2.89, 3.76, 27.24], [-3.47, 4.73, 37.52], [-3.07, 2.76, 37.78], [-1.47, 5.01, 35.71], [-3.46, 4.73, 35.58], [-3.46, 4.73, 33.53], [-1.47, 5.01, 33.53], [-1.58, 5.2, 31.58], [-3.57, 4.81, 31.45], [-3.51, 4.78, 29.3], [-1.58, 5.13, 29.46], [-1.73, 5.09, 27.42], [-3.73, 4.9, 27.24], [2.12, 7.56, 37.52], [2.52, 5.58, 37.78], [-3.06, 2.75, 35.71], [2.13, 7.55, 35.58], [2.12, 7.55, 33.53], [-3.07, 2.75, 33.53], [-3.29, 2.83, 31.59], [1.93, 7.69, 31.48], [1.94, 7.57, 29.39], [-3.26, 2.85, 29.43], [-3.13, 2.92, 27.24], [1.96, 7.71, 27.42], [0.52, 5.3, 37.52], [0.92, 3.32, 37.78], [2.53, 5.57, 35.71], [0.53, 5.29, 35.58], [0.53, 5.29, 33.53], [2.52, 5.58, 33.53], [2.43, 5.75, 31.57], [0.43, 5.39, 31.45], [0.46, 5.4, 29.29], [2.43, 5.65, 29.45], [2.21, 5.82, 27.42], [0.3, 5.44, 27.27], [1.32, 1.35, 37.52], [-5.46, 4.45, 37.78], [-3.86, 6.7, 35.71], [1.33, 1.34, 35.58], [1.33, 1.34, 33.53], [-3.86, 6.71, 33.53], [-4.08, 6.77, 31.59], [1.15, 1.48, 31.45], [1.24, 1.54, 29.33], [-3.97, 6.79, 29.48], [-4.05, 6.91, 27.56], [1.15, 1.42, 27.36], [-0.28, 9.25, 37.52], [0.13, 7.27, 37.78], [-5.46, 4.44, 35.71], [-0.27, 9.24, 35.58], [-0.27, 9.25, 33.53], [-5.46, 4.45, 33.53], [-5.6, 4.64, 31.59], [-0.42, 9.35, 31.46], [-0.44, 9.32, 29.32], [-5.59, 4.56, 29.49], [-5.69, 4.52, 27.6], [-0.4, 9.43, 27.21], [-1.87, 6.99, 37.52], [-1.47, 5.02, 37.78], [0.13, 7.27, 35.71], [-1.86, 6.98, 35.58], [-1.87, 6.99, 33.53], [0.13, 7.27, 33.53], [-0.1, 7.34, 31.61], [-2.06, 7.13, 31.47], [-1.98, 7.16, 29.37], [-0.02, 7.36, 29.51], [-0.03, 7.48, 27.58], [-2.02, 7.08, 27.36]], "relaxed_positions_A": [[-3.59, 5.08, 7.29], [-1.8, 6.31, 7.02], [5.39, 3.86, 7.02], [-1.79, 7.62, 8.68], [3.59, 3.8, 8.86], [-3.59, 6.35, 8.86], [-3.59, 5.08, 10.73], [-1.8, 6.35, 10.65], [5.39, 3.82, 10.65], [-1.8, 7.62, 12.44], [3.59, 3.81, 12.44], [-3.59, 6.35, 12.44], [-3.59, 5.08, 14.24], [-1.8, 6.35, 14.24], [-1.8, 8.89, 14.24], [-1.8, 7.62, 16.03], [3.59, 3.81, 16.03], [-3.59, 6.35, 16.03], [-3.59, 5.08, 17.83], [-1.8, 6.35, 17.83], [5.39, 3.81, 17.83], [-1.8, 7.62, 19.63], [3.59, 3.81, 19.63], [-3.59, 6.35, 19.63], [-3.56, 5.08, 21.4], [-1.75, 6.2, 21.47], [5.18, 3.61, 21.49], [-1.87, 7.71, 23.28], [3.43, 4.01, 23.45], [-3.55, 6.5, 23.31], [-3.72, 4.89, 24.96], [-1.81, 5.5, 25.35], [-1.82, 8.88, 25.09], [0.0, 10.16, 7.29], [-5.39, 6.31, 7.02], [1.8, 3.86, 7.02], [1.8, 2.54, 8.68], [0.0, 3.8, 8.86], [0.0, 1.27, 8.86], [7.18, 5.08, 10.73], [1.8, 1.27, 10.65], [1.8, 3.82, 10.65], [1.8, 2.54, 12.44], [0.0, 3.81, 12.44], [0.0, 1.27, 12.44], [0.0, 0.0, 14.24], [1.8, 1.27, 14.24], [1.8, 3.81, 14.24], [1.8, 2.54, 16.03], [0.0, 3.81, 16.03], [0.0, 1.27, 16.03], [0.0, 0.0, 17.83], [1.8, 1.27, 17.83], [1.8, 3.81, 17.83], [1.8, 2.54, 19.63], [0.0, 3.81, 19.63], [0.0, 1.27, 19.63], [-7.07, 5.11, 21.37], [-5.31, 6.13, 21.3], [1.78, 3.61, 21.49], [1.8, 2.61, 23.57], [-0.17, 4.0, 23.28], [0.14, 1.43, 23.03], [0.06, 10.1, 24.78], [-5.38, 6.13, 24.95], [1.11, 3.44, 25.34], [0.0, 5.08, 7.29], [1.8, 6.31, 7.02], [-5.39, 3.86, 7.02], [1.8, 7.62, 8.68], [0.0, 8.88, 8.86], [0.0, 6.35, 8.86], [-0.0, 5.08, 10.73], [1.8, 6.35, 10.65], [-5.39, 3.82, 10.65], [1.8, 7.62, 12.44], [0.0, 8.89, 12.44], [0.0, 6.35, 12.44], [0.0, 5.08, 14.24], [1.8, 6.35, 14.24], [1.8, 8.89, 14.24], [1.8, 7.62, 16.03], [0.0, 8.89, 16.03], [0.0, 6.35, 16.03], [0.0, 5.08, 17.83], [1.8, 6.35, 17.83], [-5.39, 3.81, 17.83], [1.8, 7.62, 19.63], [0.0, 8.89, 19.63], [0.0, 6.35, 19.63], [-0.01, 5.01, 21.39], [1.74, 6.17, 21.5], [1.82, 8.7, 21.47], [1.85, 7.58, 23.3], [-0.13, 9.05, 23.08], [-0.04, 6.6, 23.47], [0.16, 5.18, 25.02], [2.01, 6.06, 25.11], [1.61, 8.74, 24.92], [3.59, 5.08, 7.29], [5.39, 6.31, 7.02], [-1.8, 3.86, 7.02], [-1.79, 2.54, 8.68], [-3.59, 3.8, 8.86], [3.59, 6.35, 8.86], [3.59, 5.08, 10.73], [-1.8, 1.27, 10.65], [-1.8, 3.82, 10.65], [-1.8, 2.54, 12.44], [-3.59, 3.81, 12.44], [3.59, 6.35, 12.44], [3.59, 5.08, 14.24], [-1.8, 1.27, 14.24], [-1.8, 3.81, 14.24], [-1.8, 2.54, 16.03], [-3.59, 3.81, 16.03], [3.59, 6.35, 16.03], [3.59, 5.08, 17.83], [5.39, 6.35, 17.83], [-1.8, 3.81, 17.83], [-1.8, 2.54, 19.63], [-3.59, 3.81, 19.63], [3.59, 6.35, 19.63], [3.52, 5.0, 21.47], [5.4, 6.19, 21.44], [-1.76, 3.66, 21.35], [-1.73, 2.47, 23.1], [-3.48, 3.91, 23.15], [3.66, 6.48, 23.18], [3.95, 5.45, 25.07], [-1.43, 1.34, 24.91], [-3.16, 2.96, 25.46], [-1.19, 3.26, 37.57], [-0.79, 1.29, 37.83], [0.81, 3.53, 35.76], [-1.18, 3.25, 35.63], [-1.19, 3.26, 33.58], [0.81, 3.54, 33.58], [0.85, 3.55, 31.63], [-1.16, 3.26, 31.51], [-1.28, 3.26, 29.37], [0.75, 3.55, 29.48], [1.02, 3.52, 27.41], [-1.11, 3.28, 27.31], [4.4, 6.08, 37.57], [4.8, 4.11, 37.83], [-0.78, 1.28, 35.76], [4.41, 6.07, 35.63], [4.4, 6.08, 33.58], [-0.79, 1.28, 33.58], [-0.9, 1.2, 31.63], [4.34, 6.1, 31.47], [4.48, 5.96, 29.21], [-0.77, 1.26, 29.5], [-0.86, 1.43, 27.54], [4.39, 6.03, 27.21], [2.8, 3.83, 37.57], [-3.98, 6.93, 37.83], [4.81, 4.1, 35.76], [2.81, 3.82, 35.63], [2.81, 3.82, 33.58], [4.8, 4.1, 33.58], [4.81, 4.2, 31.64], [2.82, 3.79, 31.48], [2.74, 3.78, 29.28], [4.75, 4.1, 29.49], [5.0, 4.03, 27.48], [2.96, 3.9, 27.16], [-3.59, 4.95, 37.57], [-3.18, 2.98, 37.83], [-1.58, 5.23, 35.76], [-3.58, 4.95, 35.63], [-3.58, 4.95, 33.58], [-1.58, 5.23, 33.58], [-1.48, 5.31, 31.62], [-3.49, 4.91, 31.47], [-3.56, 4.83, 29.31], [-1.58, 5.25, 29.45], [-1.74, 5.09, 27.44], [-3.72, 5.03, 27.24], [2.0, 7.78, 37.57], [2.41, 5.8, 37.83], [-3.18, 2.97, 35.76], [2.01, 7.77, 35.63], [2.01, 7.77, 33.58], [-3.18, 2.97, 33.58], [-3.14, 2.97, 31.58], [2.01, 7.8, 31.54], [2.13, 7.85, 29.44], [-3.14, 2.87, 29.46], [-3.14, 3.02, 27.31], [1.99, 7.72, 27.43], [0.41, 5.52, 37.57], [0.81, 3.54, 37.83], [2.41, 5.79, 35.76], [0.42, 5.51, 35.63], [0.41, 5.51, 33.58], [2.41, 5.8, 33.58], [2.4, 5.79, 31.62], [0.47, 5.49, 31.46], [0.48, 5.41, 29.22], [2.44, 5.79, 29.45], [2.24, 5.8, 27.46], [0.28, 5.56, 27.22], [1.2, 1.57, 37.57], [-5.58, 4.67, 37.83], [-3.98, 6.92, 35.76], [1.21, 1.56, 35.63], [1.21, 1.56, 33.58], [-3.98, 6.93, 33.58], [-4.05, 6.8, 31.59], [1.12, 1.6, 31.55], [1.24, 1.69, 29.45], [-3.94, 6.87, 29.5], [-4.02, 7.06, 27.58], [1.22, 1.56, 27.49], [-0.39, 9.47, 37.57], [0.01, 7.49, 37.83], [-5.57, 4.66, 35.76], [-0.38, 9.46, 35.63], [-0.39, 9.47, 33.58], [-5.58, 4.67, 33.58], [-5.49, 4.79, 31.6], [-0.35, 9.43, 31.49], [-0.42, 9.4, 29.36], [-5.6, 4.72, 29.53], [-5.6, 4.53, 27.62], [-0.3, 9.56, 27.17], [-1.99, 7.21, 37.57], [-1.59, 5.24, 37.83], [0.02, 7.49, 35.76], [-1.98, 7.2, 35.63], [-1.98, 7.21, 33.58], [0.01, 7.49, 33.58], [-0.01, 7.4, 31.59], [-2.03, 7.25, 31.54], [-1.92, 7.31, 29.46], [0.1, 7.41, 29.5], [-0.03, 7.59, 27.6], [-1.99, 7.17, 27.46]], "largest_force_eV_per_A": 0.079}, "notes_on_the_results": {"warnings": ["The joined cell has rearranged, moving an atom of O in ZrO₂ by 1.7 Å, and another search could end elsewhere."]}, "run_times": ["structure search with the learned potential PET-MAD and D3 (240 atoms): 1,019 s on 16 vCPUs (AMD EPYC).", "r²SCAN+rVV10 potentials and edges of a bulk crystal in our DFT code (3 atoms): 3 s on 16 vCPUs (AMD EPYC).", "HSE06 band edges of a bulk crystal in our DFT code (3 atoms): 7 s on 16 vCPUs (Intel Xeon).", "r²SCAN+rVV10 relaxation of a slab in our DFT code, 4 runs (108 to 240 atoms): 102 to 1,681 s each on 16 vCPUs (AMD EPYC).", "r²SCAN+rVV10 single point of a slab in our DFT code (240 atoms): 242 s on 60 vCPUs (Intel Xeon).", "r²SCAN+rVV10 single point of a slab in our DFT code, 2 runs (108 to 132 atoms): 78 to 119 s each on 16 vCPUs (AMD EPYC)."]}